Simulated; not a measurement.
{"material": "R-3m GeSb₂Te₄(0001) on Fd-3m La₂Zr₂O₇(110)", "family": "junctions of semiconductors and insulators", "design": {"substrate": "La2Zr2O7", "film": "GeSb2Te4", "fit": 1}, "method": "One abrupt interface between two stoichiometric slabs in vacuum, at 0 K, with the film strained to the substrate. Indices are on the axes of each space group's standard setting. Each crystal was relaxed beforehand in r²SCAN+rVV10 in VASP. The learned potential PET-MAD ranked its faces and endings, and with D3 chose the arrangement, and but for magnetic metals and some other magnets set the film's thinning and inner displacements and each slab's far face, which DFT holds as they are. r²SCAN+rVV10 in our DFT code (PAW, 480 eV, dipole correction) relaxed up to 6 Å on each side of the interface, and the same atoms of each slab alone, for up to three pairs of endings. The values are those of the pair with the highest work of separation less the cost of its two cuts, which is the potential's less what the bare slabs gain in DFT. Band edges are those of the unstrained bulk crystals in HSE06, plus any spin–orbit shift, lined up by the atoms' potentials in each slab's middle, and followed to the interface along any field there. The spin–orbit shifts of GeSb₂Te₄ are HSE06's own, on that build. They're how far the whole zone's edges move, against the mean potential, when the coupling is turned on. The spin–orbit shifts of La₂Zr₂O₇ are from r²SCAN in VASP.", "check_against_measurements": {"summary": "The valence offsets were compared with published measurements on 103 pairs, whatever face was measured, and the conduction offsets on 40, many of them derived from measured gaps. They were 0.91 and 0.93 eV off (root mean square). Half of the valence offsets were within 0.38 eV, but 19 missed by over 1 eV, and the worst by 3.9 eV. Sorted afterwards, those with a face that is said to be made neutral by a partly filled plane, or with a warning of a field, did no better than predicting no change, and those with a gap of over 6 eV were about 1.2 eV off. The work and the dipole are unchecked. About a fifth of the library was added after this comparison: most of its magnets, ordered alloys and semimetals, every crystal of over 24 atoms, and those with Pr, Nd or a noble gas.", "properties": {"valence offset": {"bar": "missed, with a mean error in a change of 0.92 eV, against a bar of 0.35 and 1.76 for predicting no change", "least_change_taken_as_resolved": "0.95 eV"}, "conduction offset": {"bar": "missed, with a mean error in a change of 0.70 eV, against a bar of 0.35 and 1.42 for predicting no change", "least_change_taken_as_resolved": "0.95 eV"}}}, "known_limit": "Our DFT code often warns that a k-mesh, which is shifted off Γ, lacks the crystal's symmetry. For 107 bulk crystals with that warning, the HSE06 gaps were within 0.1 eV of VASP's. Its effect on the slabs is untested.", "warnings": ["GeSb₂Te₄ is a small ordered cell, which stands for a crystal whose mixed atoms are usually disordered. Its gap and band edges may differ from a random one's by a few tenths of an eV.", "Nothing tests how far the two crystals would react in time, or whether this interface could be grown. Other faces, endings or oxygen contents can give very different values."], "caution": "Some of these results are doubtful; see the notes after them.", "substrate": {"formula": "La2Zr2O7", "space_group": "Fd-3m", "lattice_lengths_A": [10.784, 10.784, 10.784], "face": "(110)", "cells_in_the_ending": 1, "outer_planes_before_relaxing": "O₂, LaZr at 0.3 Å, O₂ at 0.7 Å, La₂Zr₂O₆ at 2.2 Å (the cut goes through a plane of O₄, and leaves it partly filled, with O₂)", "on_the_relaxed_bare_face": "each element's outermost atom lies at a depth of 0.0 Å for O, 0.2 Å for La and 0.3 Å for Zr", "hse06_gap_eV": 5.55, "r2scan_rvv10_gap_without_spin_orbit_coupling_eV": 4.49, "spin_orbit_coupling_included": true, "bare_ionisation_energy_eV": 6.64, "bare_electron_affinity_eV": 1.1}, "film": {"formula": "GeSb2Te4", "space_group": "R-3m", "lattice_lengths_A": [4.26, 4.26, 41.25], "face": "(0001)", "cells_in_the_ending": 1, "outer_planes_before_relaxing": "Te, Sb at 1.7 Å", "on_the_relaxed_bare_face": "each element's outermost atom lies at a depth of 0.0 Å for Te, 1.7 Å for Sb and 5.3 Å for Ge", "note": "The lattice lengths are the unstrained crystal's, and the bare levels the strained film's.", "hse06_gap_eV": 0.12, "r2scan_rvv10_gap_without_spin_orbit_coupling_eV": 0.31, "spin_orbit_coupling_included": true, "bare_ionisation_energy_eV": 4.66, "bare_electron_affinity_eV": 4.54}, "fit": "10 cells of GeSb₂Te₄(0001) on 2 of La₂Zr₂O₇(110), with [10-10] along [1-10], in 164.5 Å² and 360 atoms; the film is strained by +3.4% and +1.3% in the plane and −2.7% along its normal", "values": {"valence_offset_eV": 1.99, "conduction_offset_eV": -3.43, "work_of_separation_J_per_m2": 0.26, "shortest_distance_across_A": 3.22, "interface_dipole_eV": 0.01, "alignment": "straddling (type I), with the lower conduction edge in GeSb₂Te₄ and the higher valence edge in GeSb₂Te₄"}, "standard_errors": {}, "definitions": {"valence_offset_eV": "The film's valence edge less the substrate's.", "conduction_offset_eV": "The film's conduction edge less the substrate's.", "work_of_separation_J_per_m2": "The energy to part the interface into two relaxed slabs, with the film still strained.", "shortest_distance_across_A": "The shortest distance between an atom of the substrate and one of the film.", "interface_dipole_eV": "How far joining raises the film's levels against the substrate's, from where a common vacuum level puts them."}, "search": ["the learned potential PET-MAD, with D3's dispersion, relaxed 32 placings, and has a work of separation of 0.32 J/m² for this one", "La₂Zr₂O₇ ends, before relaxing and in one cell of its face, in O₂, LaZr at 0.3 Å, O₂ at 0.7 Å, La₂Zr₂O₆ at 2.2 Å (the cut goes through a plane of O₄, and leaves it partly filled, with O₂)", "GeSb₂Te₄ ends, before relaxing and in one cell of its face, in Te, Sb at 1.7 Å"], "other_endings": [], "bonding": "shortest distance across 3.22 Å (Te–O, the film's atom first); contacts within 1.17 times their covalent radii and 0.7 Å of both atoms' shortest: Te–Zr 1.2 per nm² at 3.22–3.32 Å, Te–La 1.2 per nm² at 3.37–3.38 Å", "structure": {"cell_A": [[7.625, 0.0, 0.0], [0.0, 21.567, 0.0], [0.0, 0.0, 60.48]], "symbols": "O O La Zr O O La La Zr Zr O O O O O O O O O O La La Zr Zr O O O O La La Zr Zr O O O O O O O O O O La La Zr Zr O O O O La La Zr Zr O O O O O O O O O O La La Zr Zr O O O O La La Zr Zr O O O O O O O O O O La La Zr Zr O O O O La La Zr Zr O O O O O O O O La Zr O O O O La Zr O O La La Zr Zr O O O O O O O O O O La La Zr Zr O O O O La La Zr Zr O O O O O O O O O O La La Zr Zr O O O O La La Zr Zr O O O O O O O O O O La La Zr Zr O O O O La La Zr Zr O O O O O O O O O O La La Zr Zr O O O O La La Zr Zr O O O O O O O O La Zr O O Te Sb Te Ge Te Sb Te Te Sb Te Ge Te Sb Te Te Sb Te Ge Te Sb Te Te Sb Te Ge Te Sb Te Te Sb Te Ge Te Sb Te Te Sb Te Ge Te Sb Te Te Sb Te Ge Te Sb Te Te Sb Te Ge Te Sb Te Te Sb Te Ge Te Sb Te Te Sb Te Ge Te Sb Te Te Sb Te Ge Te Sb Te Te Sb Te Ge Te Sb Te Te Sb Te Ge Te Sb Te Te Sb Te Ge Te Sb Te Te Sb Te Ge Te Sb Te Te Sb Te Ge Te Sb Te Te Sb Te Ge Te Sb Te Te Sb Te Ge Te Sb Te Te Sb Te Ge Te Sb Te Te Sb Te Ge Te Sb Te", "substrate_atoms": 220, "positions_from_the_learned_potential_A": [[5.93, 8.13, 7.23], [1.7, 8.14, 7.23], [3.81, 9.62, 7.46], [7.62, 9.26, 7.55], [1.49, 0.01, 7.78], [6.13, 0.01, 7.78], [1.93, 6.74, 9.23], [5.7, 6.74, 9.23], [1.81, 1.2, 9.4], [5.82, 1.2, 9.4], [3.81, 8.34, 9.27], [0.0, 5.55, 9.38], [0.0, 2.13, 9.32], [3.81, 0.68, 9.1], [0.0, 8.57, 9.39], [3.81, 5.23, 9.31], [1.6, 21.53, 10.92], [2.25, 2.71, 10.77], [5.37, 2.71, 10.77], [6.03, 21.53, 10.92], [7.62, 4.05, 11.08], [3.81, 9.31, 11.31], [7.62, 9.36, 11.3], [3.81, 4.12, 11.08], [6.03, 8.11, 11.56], [5.38, 5.39, 11.59], [2.24, 5.39, 11.58], [1.6, 8.11, 11.56], [5.72, 1.35, 13.12], [1.91, 1.35, 13.12], [5.72, 6.74, 13.12], [1.91, 6.74, 13.12], [0.0, 2.7, 13.12], [3.81, 0.0, 13.12], [3.81, 7.63, 13.12], [0.0, 5.85, 13.12], [3.81, 3.16, 13.12], [0.0, 10.32, 13.12], [5.39, 5.39, 14.7], [6.05, 8.09, 14.7], [1.58, 8.09, 14.7], [2.23, 5.39, 14.7], [3.81, 9.44, 15.03], [0.0, 4.04, 15.03], [3.81, 4.04, 15.03], [0.0, 9.44, 15.03], [2.23, 2.7, 15.35], [1.58, 0.0, 15.35], [6.05, 0.0, 15.35], [5.39, 2.7, 15.35], [1.91, 6.74, 16.93], [5.72, 6.74, 16.93], [1.91, 1.35, 16.93], [5.72, 1.35, 16.93], [3.81, 8.09, 16.93], [0.0, 5.39, 16.93], [0.0, 2.23, 16.93], [3.81, 0.46, 16.93], [0.0, 8.55, 16.93], [3.81, 4.93, 16.93], [1.58, 0.0, 18.51], [2.23, 2.7, 18.51], [5.39, 2.7, 18.51], [6.05, 0.0, 18.51], [0.0, 4.04, 18.84], [3.81, 9.44, 18.84], [0.0, 9.44, 18.84], [3.81, 4.04, 18.84], [6.05, 8.09, 19.17], [5.39, 5.39, 19.17], [2.23, 5.39, 19.17], [1.58, 8.09, 19.17], [5.72, 1.35, 20.75], [1.91, 1.35, 20.75], [5.72, 6.74, 20.75], [1.91, 6.74, 20.75], [0.0, 2.7, 20.75], [3.81, 0.0, 20.75], [3.81, 7.63, 20.75], [0.0, 5.85, 20.75], [3.81, 3.16, 20.75], [0.0, 10.32, 20.75], [5.37, 5.39, 22.27], [6.04, 8.11, 22.28], [1.59, 8.11, 22.28], [2.25, 5.4, 22.27], [3.82, 9.31, 22.56], [7.61, 4.05, 22.79], [3.81, 4.1, 22.78], [7.62, 9.36, 22.59], [2.21, 2.73, 23.03], [1.62, 21.55, 22.93], [5.99, 21.53, 22.94], [5.39, 2.71, 23.04], [1.93, 6.72, 24.58], [5.69, 6.7, 24.66], [1.8, 1.24, 24.45], [5.8, 1.21, 24.47], [3.83, 8.27, 24.53], [7.62, 5.5, 24.51], [7.61, 2.17, 24.56], [3.8, 0.88, 24.84], [7.62, 8.54, 24.47], [3.81, 5.17, 24.55], [1.51, 21.56, 26.0], [6.11, 21.5, 26.02], [3.75, 9.55, 26.42], [7.61, 9.21, 26.35], [5.91, 8.06, 26.57], [1.77, 8.08, 26.51], [5.93, 18.92, 7.23], [1.7, 18.92, 7.23], [3.81, 20.41, 7.46], [7.62, 20.04, 7.55], [1.49, 10.79, 7.78], [6.13, 10.79, 7.78], [1.93, 17.53, 9.23], [5.7, 17.53, 9.23], [1.81, 11.99, 9.4], [5.82, 11.98, 9.4], [3.81, 19.12, 9.27], [0.0, 16.33, 9.38], [0.0, 12.92, 9.32], [3.81, 11.46, 9.1], [0.0, 19.35, 9.39], [3.81, 16.01, 9.31], [1.6, 10.75, 10.92], [2.25, 13.49, 10.77], [5.37, 13.5, 10.77], [6.03, 10.75, 10.92], [7.62, 14.84, 11.08], [3.81, 20.1, 11.31], [7.62, 20.14, 11.3], [3.81, 14.9, 11.08], [6.03, 18.89, 11.56], [5.38, 16.17, 11.59], [2.24, 16.17, 11.58], [1.6, 18.89, 11.56], [5.72, 12.13, 13.12], [1.91, 12.13, 13.12], [5.72, 17.52, 13.12], [1.91, 17.52, 13.12], [0.0, 13.48, 13.12], [3.81, 10.78, 13.12], [3.81, 18.41, 13.12], [0.0, 16.64, 13.12], [3.81, 13.94, 13.12], [0.0, 21.11, 13.12], [5.39, 16.18, 14.7], [6.05, 18.87, 14.7], [1.58, 18.87, 14.7], [2.23, 16.18, 14.7], [3.81, 20.22, 15.03], [0.0, 14.83, 15.03], [3.81, 14.83, 15.03], [0.0, 20.22, 15.03], [2.23, 13.48, 15.35], [1.58, 10.78, 15.35], [6.05, 10.78, 15.35], [5.39, 13.48, 15.35], [1.91, 17.52, 16.93], [5.72, 17.52, 16.93], [1.91, 12.13, 16.93], [5.72, 12.13, 16.93], [3.81, 18.87, 16.93], [0.0, 16.18, 16.93], [0.0, 13.02, 16.93], [3.81, 11.25, 16.93], [0.0, 19.33, 16.93], [3.81, 15.71, 16.93], [1.58, 10.78, 18.51], [2.23, 13.48, 18.51], [5.39, 13.48, 18.51], [6.05, 10.78, 18.51], [0.0, 14.83, 18.84], [3.81, 20.22, 18.84], [0.0, 20.22, 18.84], [3.81, 14.83, 18.84], [6.05, 18.87, 19.17], [5.39, 16.18, 19.17], [2.23, 16.18, 19.17], [1.58, 18.87, 19.17], [5.72, 12.13, 20.75], [1.91, 12.13, 20.75], [5.72, 17.52, 20.75], [1.91, 17.52, 20.75], [0.0, 13.48, 20.75], [3.81, 10.78, 20.75], [3.81, 18.41, 20.75], [0.0, 16.64, 20.75], [3.81, 13.94, 20.75], [0.0, 21.11, 20.75], [5.38, 16.17, 22.26], [6.04, 18.89, 22.3], [1.59, 18.9, 22.29], [2.25, 16.17, 22.26], [3.81, 20.08, 22.56], [0.01, 14.84, 22.82], [3.81, 14.91, 22.81], [0.0, 20.15, 22.6], [2.25, 13.5, 23.1], [1.61, 10.75, 22.94], [6.01, 10.75, 22.93], [5.38, 13.5, 23.1], [1.94, 17.55, 24.7], [5.71, 17.56, 24.65], [1.81, 11.98, 24.48], [5.81, 11.97, 24.48], [3.81, 19.17, 24.62], [0.01, 16.33, 24.5], [0.0, 12.92, 24.56], [3.81, 11.49, 24.79], [0.01, 19.38, 24.49], [3.82, 16.03, 24.56], [1.48, 10.73, 26.05], [6.18, 10.73, 26.03], [3.67, 20.53, 26.45], [7.59, 20.02, 26.4], [6.05, 18.77, 26.63], [1.73, 18.93, 26.61], [5.53, 17.04, 53.25], [4.24, 19.21, 51.6], [2.96, 17.04, 49.62], [5.46, 17.05, 48.0], [4.2, 19.2, 46.34], [6.73, 19.21, 44.37], [5.46, 17.04, 42.72], [4.22, 19.2, 39.88], [2.94, 17.05, 38.23], [5.48, 17.04, 36.27], [4.19, 19.21, 34.62], [6.68, 19.19, 33.01], [5.53, 16.96, 31.03], [4.1, 19.12, 29.5], [5.53, 21.36, 53.25], [4.24, 1.95, 51.6], [2.96, 21.36, 49.62], [5.46, 21.36, 48.0], [4.2, 1.95, 46.34], [6.73, 1.96, 44.37], [5.46, 21.36, 42.72], [4.22, 1.94, 39.88], [2.94, 21.36, 38.23], [5.48, 21.35, 36.27], [4.19, 1.95, 34.62], [6.71, 1.97, 32.92], [5.39, 21.34, 31.06], [4.15, 1.87, 29.27], [1.72, 19.2, 53.25], [0.43, 21.36, 51.6], [6.77, 19.2, 49.62], [1.65, 19.21, 48.0], [0.39, 21.36, 46.34], [2.91, 21.37, 44.37], [1.64, 19.2, 42.72], [0.41, 21.35, 39.88], [6.75, 19.2, 38.23], [1.67, 19.2, 36.27], [0.38, 21.36, 34.62], [2.88, 21.36, 32.97], [1.58, 19.14, 31.04], [0.28, 21.25, 29.4], [5.53, 4.1, 53.25], [4.24, 6.27, 51.6], [2.96, 4.1, 49.62], [5.46, 4.11, 48.0], [4.2, 6.26, 46.34], [6.73, 6.27, 44.37], [5.46, 4.1, 42.72], [4.22, 6.26, 39.88], [2.94, 4.1, 38.23], [5.48, 4.1, 36.27], [4.19, 6.27, 34.62], [6.7, 6.22, 32.92], [5.57, 4.13, 30.95], [4.18, 6.32, 29.27], [1.72, 1.94, 53.25], [0.43, 4.11, 51.6], [6.77, 1.95, 49.62], [1.65, 1.95, 48.0], [0.39, 4.1, 46.34], [2.91, 4.11, 44.37], [1.64, 1.95, 42.72], [0.41, 4.1, 39.88], [6.75, 1.95, 38.23], [1.67, 1.94, 36.27], [0.38, 4.11, 34.62], [2.88, 4.09, 32.86], [1.7, 1.98, 30.95], [0.39, 4.11, 29.26], [5.53, 8.41, 53.25], [4.24, 10.58, 51.6], [2.96, 8.42, 49.62], [5.46, 8.42, 48.0], [4.2, 10.57, 46.34], [6.73, 10.58, 44.37], [5.46, 8.42, 42.72], [4.22, 10.57, 39.88], [2.94, 8.42, 38.23], [5.48, 8.41, 36.27], [4.19, 10.58, 34.62], [6.69, 10.58, 33.01], [5.42, 8.42, 31.05], [4.11, 10.66, 29.53], [1.72, 6.26, 53.25], [0.43, 8.42, 51.6], [6.77, 6.26, 49.62], [1.65, 6.27, 48.0], [0.39, 8.42, 46.34], [2.91, 8.43, 44.37], [1.64, 6.26, 42.72], [0.41, 8.41, 39.88], [6.75, 6.26, 38.23], [1.67, 6.26, 36.27], [0.38, 8.42, 34.62], [2.86, 8.42, 32.99], [1.76, 6.22, 30.96], [0.27, 8.52, 29.45], [5.53, 12.73, 53.25], [4.24, 14.89, 51.6], [2.96, 12.73, 49.62], [5.46, 12.74, 48.0], [4.2, 14.89, 46.34], [6.73, 14.9, 44.37], [5.46, 12.73, 42.72], [4.22, 14.88, 39.88], [2.94, 12.73, 38.23], [5.48, 12.73, 36.27], [4.19, 14.89, 34.62], [6.74, 14.9, 32.99], [5.49, 12.84, 31.06], [4.18, 14.88, 29.33], [1.72, 10.57, 53.25], [0.43, 12.74, 51.6], [6.77, 10.57, 49.62], [1.65, 10.58, 48.0], [0.39, 12.73, 46.34], [2.91, 12.74, 44.37], [1.64, 10.57, 42.72], [0.41, 12.73, 39.88], [6.75, 10.58, 38.23], [1.67, 10.57, 36.27], [0.38, 12.74, 34.62], [2.92, 12.75, 33.01], [1.53, 10.65, 31.09], [0.33, 12.76, 29.34], [1.72, 14.89, 53.25], [0.43, 17.05, 51.6], [6.77, 14.89, 49.62], [1.65, 14.89, 48.0], [0.39, 17.04, 46.34], [2.91, 17.05, 44.37], [1.64, 14.89, 42.72], [0.41, 17.04, 39.88], [6.75, 14.89, 38.23], [1.67, 14.88, 36.27], [0.38, 17.05, 34.62], [2.93, 17.03, 33.0], [1.66, 14.91, 30.98], [0.36, 17.0, 29.3]], "relaxed_positions_A": [[5.93, 8.13, 7.23], [1.7, 8.14, 7.23], [3.81, 9.62, 7.46], [7.62, 9.26, 7.55], [1.49, 0.01, 7.78], [6.13, 0.01, 7.78], [1.93, 6.74, 9.23], [5.7, 6.74, 9.23], [1.81, 1.2, 9.4], [5.82, 1.2, 9.4], [3.81, 8.34, 9.27], [0.0, 5.55, 9.38], [0.0, 2.13, 9.32], [3.81, 0.68, 9.1], [0.0, 8.57, 9.39], [3.81, 5.23, 9.31], [1.6, 21.53, 10.92], [2.25, 2.71, 10.77], [5.37, 2.71, 10.77], [6.03, 21.53, 10.92], [7.62, 4.05, 11.08], [3.81, 9.31, 11.31], [7.62, 9.36, 11.3], [3.81, 4.12, 11.08], [6.03, 8.11, 11.56], [5.38, 5.39, 11.59], [2.24, 5.39, 11.58], [1.6, 8.11, 11.56], [5.72, 1.35, 13.12], [1.91, 1.35, 13.12], [5.72, 6.74, 13.12], [1.91, 6.74, 13.12], [0.0, 2.7, 13.12], [3.81, 0.0, 13.12], [3.81, 7.63, 13.12], [0.0, 5.85, 13.12], [3.81, 3.16, 13.12], [0.0, 10.32, 13.12], [5.39, 5.39, 14.7], [6.05, 8.09, 14.7], [1.58, 8.09, 14.7], [2.23, 5.39, 14.7], [3.81, 9.44, 15.03], [0.0, 4.04, 15.03], [3.81, 4.04, 15.03], [0.0, 9.44, 15.03], [2.23, 2.7, 15.35], [1.58, 0.0, 15.35], [6.05, 0.0, 15.35], [5.39, 2.7, 15.35], [1.91, 6.74, 16.93], [5.72, 6.74, 16.93], [1.91, 1.35, 16.93], [5.72, 1.35, 16.93], [3.81, 8.09, 16.93], [0.0, 5.39, 16.93], [0.0, 2.23, 16.93], [3.81, 0.46, 16.93], [0.0, 8.55, 16.93], [3.81, 4.93, 16.93], [1.58, 0.0, 18.51], [2.23, 2.7, 18.51], [5.39, 2.7, 18.51], [6.05, 0.0, 18.51], [0.0, 4.04, 18.84], [3.81, 9.44, 18.84], [0.0, 9.44, 18.84], [3.81, 4.04, 18.84], [6.05, 8.09, 19.17], [5.39, 5.39, 19.17], [2.23, 5.39, 19.17], [1.58, 8.09, 19.17], [5.72, 1.35, 20.75], [1.91, 1.35, 20.75], [5.72, 6.74, 20.75], [1.91, 6.74, 20.75], [0.0, 2.7, 20.75], [3.81, 0.0, 20.75], [3.81, 7.63, 20.75], [0.0, 5.85, 20.75], [3.81, 3.16, 20.75], [0.0, 10.32, 20.75], [5.38, 5.39, 22.3], [6.04, 8.1, 22.3], [1.59, 8.1, 22.3], [2.25, 5.4, 22.3], [3.82, 9.32, 22.56], [7.62, 4.06, 22.77], [3.82, 4.1, 22.78], [7.63, 9.36, 22.58], [2.22, 2.72, 23.04], [1.62, 21.53, 22.97], [6.0, 21.53, 22.97], [5.4, 2.7, 23.05], [1.94, 6.7, 24.6], [5.7, 6.7, 24.62], [1.8, 1.25, 24.47], [5.81, 1.23, 24.48], [3.82, 8.24, 24.54], [7.63, 5.49, 24.53], [7.62, 2.17, 24.59], [3.81, 0.86, 24.85], [7.62, 8.54, 24.48], [3.82, 5.15, 24.57], [1.52, 21.56, 26.05], [6.12, 21.53, 26.05], [3.78, 9.57, 26.37], [7.61, 9.24, 26.32], [5.91, 8.1, 26.62], [1.75, 8.11, 26.59], [5.93, 18.92, 7.23], [1.7, 18.92, 7.23], [3.81, 20.41, 7.46], [7.62, 20.04, 7.55], [1.49, 10.79, 7.78], [6.13, 10.79, 7.78], [1.93, 17.53, 9.23], [5.7, 17.53, 9.23], [1.81, 11.99, 9.4], [5.82, 11.98, 9.4], [3.81, 19.12, 9.27], [0.0, 16.33, 9.38], [0.0, 12.92, 9.32], [3.81, 11.46, 9.1], [0.0, 19.35, 9.39], [3.81, 16.01, 9.31], [1.6, 10.75, 10.92], [2.25, 13.49, 10.77], [5.37, 13.5, 10.77], [6.03, 10.75, 10.92], [7.62, 14.84, 11.08], [3.81, 20.1, 11.31], [7.62, 20.14, 11.3], [3.81, 14.9, 11.08], [6.03, 18.89, 11.56], [5.38, 16.17, 11.59], [2.24, 16.17, 11.58], [1.6, 18.89, 11.56], [5.72, 12.13, 13.12], [1.91, 12.13, 13.12], [5.72, 17.52, 13.12], [1.91, 17.52, 13.12], [0.0, 13.48, 13.12], [3.81, 10.78, 13.12], [3.81, 18.41, 13.12], [0.0, 16.64, 13.12], [3.81, 13.94, 13.12], [0.0, 21.11, 13.12], [5.39, 16.18, 14.7], [6.05, 18.87, 14.7], [1.58, 18.87, 14.7], [2.23, 16.18, 14.7], [3.81, 20.22, 15.03], [0.0, 14.83, 15.03], [3.81, 14.83, 15.03], [0.0, 20.22, 15.03], [2.23, 13.48, 15.35], [1.58, 10.78, 15.35], [6.05, 10.78, 15.35], [5.39, 13.48, 15.35], [1.91, 17.52, 16.93], [5.72, 17.52, 16.93], [1.91, 12.13, 16.93], [5.72, 12.13, 16.93], [3.81, 18.87, 16.93], [0.0, 16.18, 16.93], [0.0, 13.02, 16.93], [3.81, 11.25, 16.93], [0.0, 19.33, 16.93], [3.81, 15.71, 16.93], [1.58, 10.78, 18.51], [2.23, 13.48, 18.51], [5.39, 13.48, 18.51], [6.05, 10.78, 18.51], [0.0, 14.83, 18.84], [3.81, 20.22, 18.84], [0.0, 20.22, 18.84], [3.81, 14.83, 18.84], [6.05, 18.87, 19.17], [5.39, 16.18, 19.17], [2.23, 16.18, 19.17], [1.58, 18.87, 19.17], [5.72, 12.13, 20.75], [1.91, 12.13, 20.75], [5.72, 17.52, 20.75], [1.91, 17.52, 20.75], [0.0, 13.48, 20.75], [3.81, 10.78, 20.75], [3.81, 18.41, 20.75], [0.0, 16.64, 20.75], [3.81, 13.94, 20.75], [0.0, 21.11, 20.75], [5.39, 16.18, 22.3], [6.04, 18.89, 22.3], [1.59, 18.89, 22.31], [2.24, 16.18, 22.3], [3.82, 20.08, 22.54], [-0.0, 14.84, 22.8], [3.82, 14.9, 22.79], [0.0, 20.15, 22.59], [2.25, 13.5, 23.1], [1.6, 10.75, 22.96], [6.02, 10.75, 22.95], [5.38, 13.5, 23.09], [1.94, 17.52, 24.63], [5.71, 17.52, 24.65], [1.81, 11.99, 24.48], [5.81, 11.99, 24.48], [3.82, 19.11, 24.6], [0.01, 16.31, 24.53], [-0.0, 12.92, 24.57], [3.81, 11.47, 24.78], [0.0, 19.34, 24.49], [3.82, 15.99, 24.57], [1.49, 10.77, 26.08], [6.16, 10.76, 26.06], [3.73, 20.48, 26.39], [7.61, 20.02, 26.34], [6.01, 18.83, 26.68], [1.72, 18.92, 26.65], [5.49, 17.05, 53.26], [4.2, 19.22, 51.61], [2.92, 17.05, 49.64], [5.43, 17.06, 48.01], [4.16, 19.21, 46.35], [6.69, 19.22, 44.39], [5.42, 17.05, 42.73], [4.18, 19.21, 39.89], [2.9, 17.06, 38.24], [5.44, 17.05, 36.28], [4.16, 19.22, 34.63], [6.67, 19.2, 33.0], [5.49, 16.99, 31.03], [4.11, 19.14, 29.48], [5.49, 21.37, 53.26], [4.2, 1.97, 51.61], [2.92, 21.37, 49.64], [5.43, 21.37, 48.01], [4.16, 1.96, 46.35], [6.69, 1.97, 44.39], [5.42, 21.37, 42.73], [4.18, 1.95, 39.89], [2.9, 21.37, 38.24], [5.44, 21.37, 36.28], [4.16, 1.96, 34.63], [6.69, 1.97, 32.95], [5.39, 21.36, 31.03], [4.13, 1.89, 29.29], [1.68, 19.21, 53.26], [0.39, 21.38, 51.61], [6.73, 19.21, 49.64], [1.61, 19.22, 48.01], [0.35, 21.37, 46.35], [2.88, 21.38, 44.39], [1.61, 19.21, 42.73], [0.37, 21.36, 39.89], [6.71, 19.21, 38.24], [1.63, 19.21, 36.28], [0.34, 21.37, 34.63], [2.86, 21.37, 32.98], [1.57, 19.18, 31.01], [0.28, 21.32, 29.38], [5.49, 4.11, 53.26], [4.2, 6.28, 51.61], [2.92, 4.11, 49.64], [5.43, 4.12, 48.01], [4.16, 6.27, 46.35], [6.69, 6.28, 44.39], [5.42, 4.11, 42.73], [4.18, 6.27, 39.89], [2.9, 4.12, 38.24], [5.44, 4.11, 36.28], [4.16, 6.28, 34.63], [6.68, 6.23, 32.95], [5.49, 4.15, 30.95], [4.17, 6.31, 29.28], [1.68, 1.96, 53.26], [0.39, 4.12, 51.61], [6.73, 1.96, 49.64], [1.61, 1.96, 48.01], [0.35, 4.11, 46.35], [2.88, 4.12, 44.39], [1.61, 1.96, 42.73], [0.37, 4.11, 39.89], [6.71, 1.96, 38.24], [1.63, 1.95, 36.28], [0.34, 4.12, 34.63], [2.88, 4.11, 32.91], [1.65, 1.99, 30.96], [0.37, 4.12, 29.28], [5.49, 8.43, 53.26], [4.2, 10.59, 51.61], [2.92, 8.43, 49.64], [5.43, 8.43, 48.01], [4.16, 10.58, 46.35], [6.69, 10.59, 44.39], [5.42, 8.43, 42.73], [4.18, 10.58, 39.89], [2.9, 8.43, 38.24], [5.44, 8.42, 36.28], [4.16, 10.59, 34.63], [6.67, 10.59, 33.0], [5.43, 8.41, 31.04], [4.12, 10.64, 29.55], [1.68, 6.27, 53.26], [0.39, 8.44, 51.61], [6.73, 6.27, 49.64], [1.61, 6.28, 48.01], [0.35, 8.43, 46.35], [2.88, 8.44, 44.39], [1.61, 6.27, 42.73], [0.37, 8.42, 39.89], [6.71, 6.27, 38.24], [1.63, 6.27, 36.28], [0.34, 8.43, 34.63], [2.84, 8.41, 33.0], [1.71, 6.23, 30.96], [0.28, 8.48, 29.43], [5.49, 12.74, 53.26], [4.2, 14.91, 51.61], [2.92, 12.74, 49.64], [5.43, 12.75, 48.01], [4.16, 14.9, 46.35], [6.69, 14.91, 44.39], [5.42, 12.74, 42.73], [4.18, 14.89, 39.89], [2.9, 12.74, 38.24], [5.44, 12.74, 36.28], [4.16, 14.9, 34.63], [6.72, 14.91, 32.98], [5.45, 12.84, 31.05], [4.16, 14.9, 29.32], [1.68, 10.58, 53.26], [0.39, 12.75, 51.61], [6.73, 10.58, 49.64], [1.61, 10.59, 48.01], [0.35, 12.74, 46.35], [2.88, 12.75, 44.39], [1.61, 10.58, 42.73], [0.37, 12.74, 39.89], [6.71, 10.59, 38.24], [1.63, 10.58, 36.28], [0.34, 12.75, 34.63], [2.9, 12.76, 33.01], [1.53, 10.62, 31.07], [0.31, 12.74, 29.31], [1.68, 14.9, 53.26], [0.39, 17.06, 51.61], [6.73, 14.9, 49.64], [1.61, 14.9, 48.01], [0.35, 17.05, 46.35], [2.88, 17.06, 44.39], [1.61, 14.9, 42.73], [0.37, 17.05, 39.89], [6.71, 14.9, 38.24], [1.63, 14.89, 36.28], [0.34, 17.06, 34.63], [2.89, 17.03, 32.99], [1.59, 14.93, 30.92], [0.33, 17.06, 29.27]], "largest_force_eV_per_A": 0.012}, "notes_on_the_results": {"warnings": ["La₂Zr₂O₇'s bare levels, and so the dipole, are those of its partly filled plane, and may be far from a real surface's. So may the line-up, where the crystals hardly bond.", "Spin–orbit coupling may close or invert GeSb₂Te₄'s gap, so its edges may be out by a few tenths of an eV.", "The comparison with measurements had no search of the whole zone, and took every spin–orbit shift from r²SCAN, so it doesn't test how the edges of GeSb₂Te₄ are found here."]}, "run_times": ["structure search with the learned potential PET-MAD and D3 (360 atoms): 794 s on 16 vCPUs (Intel Xeon).", "r²SCAN+rVV10 potentials and edges of a bulk crystal in our DFT code, 2 runs (7 to 22 atoms): 9 to 18 s each on 16 vCPUs (AMD EPYC, Intel Xeon).", "HSE06 band edges of a bulk crystal in our DFT code (22 atoms): 13 s on 60 vCPUs (AMD EPYC).", "HSE06 band edges of a bulk crystal in our DFT code (7 atoms): 31 s on 16 vCPUs (AMD EPYC).", "r²SCAN+rVV10 relaxation of a slab in our DFT code (360 atoms): 4,241 s on 60 vCPUs (AMD EPYC).", "r²SCAN+rVV10 single point of a slab in our DFT code (360 atoms): 2,361 s on 60 vCPUs (AMD EPYC).", "r²SCAN+rVV10 relaxation of a slab in our DFT code, 2 runs (140 to 220 atoms): 154 to 294 s each on 16 vCPUs (AMD EPYC).", "r²SCAN+rVV10 single point of a slab in our DFT code, 2 runs (140 to 220 atoms): 389 to 444 s each on 16 vCPUs (AMD EPYC).", "HSE06 band edges of La₂Zr₂O₇, at listed points and over the zone, in our DFT code (22 atoms): 28 s on 16 vCPUs (AMD EPYC).", "HSE06 band edges of GeSb₂Te₄, at listed points and over the zone, in our DFT code (7 atoms): 35 s on 16 vCPUs (Intel Xeon).", "HSE06 band edges of GeSb₂Te₄ over the zone, without and with spin–orbit coupling, each started from r²SCAN, in our DFT code (7 atoms): 131 s on 16 vCPUs (Intel Xeon)."]}